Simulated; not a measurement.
{"formula": "Y6FeBr10", "space_group": "P-1", "property": "band gap", "method": {"name": "HSE06, without phonons or spin–orbit coupling", "program": "dft", "known_error": "In our tests on 44 magnetic insulators of 3d metals, HSE06 missed the measured gap, mostly an edge of absorption, by 0.7 eV on average, and was usually too wide."}, "notes": ["The least direct gap is taken within one spin.", "HSE06 can hold up moments and open a false gap in a compound that is really a metal, as many with one d electron or a mixed valence are.", "Coordinates of k are in the reciprocal axes of the conventional cell.", "The remaining notes are on the crystal's structure and ground state.", "r²SCAN+rVV10 can choose the wrong magnetic order, or give one to a crystal that really has none."], "structure": {"cell": {"a": 7.226, "b": 8.925, "c": 8.934, "alpha": 108.23, "beta": 97.24, "gamma": 105.99}, "sites": [["Y", "2i", 0.0275, 0.7073, 0.9104], ["Y", "2i", 0.1185, 0.0424, 0.7564], ["Y", "2i", 0.3726, 0.1414, 0.1841], ["Fe", "1a", 0, 0, 0], ["Br", "2i", 0.0895, 0.3719, 0.819], ["Br", "2i", 0.1988, 0.7307, 0.6392], ["Br", "2i", 0.2651, 0.0883, 0.4657], ["Br", "2i", 0.3637, 0.4666, 0.2786], ["Br", "2i", 0.4516, 0.8158, 0.0897]], "relaxed_in": "r²SCAN+rVV10", "starting_structure": "a guess, made by putting other elements into another crystal's structure, and relaxing or resizing it with learned potentials"}, "values": {"band_gap_eV": 0.67, "gap_type": "indirect", "valence_top_at": "zone-boundary point k = (0.5, −0.5, 0)", "conduction_bottom_at": "zone-boundary point k = (0, 0.5, 0)", "least_direct_gap_eV": 0.71, "least_direct_gap_at": "zone-boundary point k = (0, 0.5, 0)", "sizes_of_the_largest_moments_within_atomic_spheres_μB": {"Fe": 1.54, "Y": 0.19}}, "ground_state": {"method": "r²SCAN+rVV10", "program": "dft", "energy_above_hull_meV_per_atom": 0, "band_gap_eV": 0.27, "magnetic_order": "ferrimagnetic", "kind_of_order_is_decided_in_this_method": false}, "notes_on_the_results": {"notes": ["Both edges belong to the minority spin."]}, "run_times": {"this_property": ["HSE06 single point with band energies, 3 runs (17 atoms, 18 k-points, spin-polarised): from 40 s to 70 s (both of those: bands at 6 k-points) on 32 vCPUs, summing to 2.9 min.", "PBEsol+U single point, 6 runs (17 atoms, 8 k-points, spin-polarised): 26 to 43 s each on 4 vCPUs (Intel Xeon), summing to 3.6 min.", "PBEsol+U search for the lowest filling of the orbitals (17 atoms, 8 k-points, spin-polarised, light settings): 51 s on 4 vCPUs (Intel Xeon).", "Together these used 1.8 vCPU-hours."]}}